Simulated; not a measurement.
{"material": "Pm-3n Nb₃Pt(110) on I-42d CuAlS₂(110)", "family": "metals on semiconductors and insulators", "design": {"substrate": "CuAlS2", "film": "Nb3Pt", "fit": 1}, "method": "One abrupt interface between two stoichiometric slabs in vacuum, at 0 K, with the film strained to the substrate. Indices are on the axes of each space group's standard setting. Each crystal was relaxed beforehand in r²SCAN+rVV10 in VASP. The learned potential PET-MAD ranked its faces and endings, and with D3 chose the arrangement, and but for magnetic metals and some other magnets set the film's thinning and inner displacements and each slab's far face, which DFT holds as they are. r²SCAN+rVV10 in our DFT code (PAW, 480 eV, dipole correction) relaxed up to 6 Å on each side of the interface, and the same atoms of each slab alone, for up to three pairs of endings. The values are those of the pair with the highest work of separation less the cost of its two cuts, which is the potential's less what the bare slabs gain in DFT. Band edges are those of the unstrained bulk crystals in HSE06, plus any spin–orbit shift from r²SCAN in VASP, lined up by the atoms' potentials in each slab's middle, and followed to the interface along any field there.", "check_against_measurements": {"summary": "The barriers were compared with published measurements on 249 pairs, whatever face was measured and with a pair's two barriers related by its measured gap, and were 0.45 eV off for electrons and 0.53 for holes (root mean square), with the largest misses on wide gaps. Their differences between two substrates under one metal beat predicting none, though for electrons only narrowly without the gaps of over 5 eV, but those between two metals on one substrate didn't: they were 0.44 eV off against 0.38, though 70% of those measured at 0.2 eV or more had the right sign. The works were compared with those of 62 pairs, mostly from liquid drops on ceramics or glass and then raised by 28% (the median by which the solid metals' calculated surface energies exceed their liquids' measured surface tensions), and were 0.76 J/m² too high on average, most of all on nitrides, SiC and diamond, and their differences were worse than predicting none (1.04 against 0.54 J/m²). The dipole is unchecked. Where two metals' barriers were calculated to differ by 0.65 eV or more, the measured difference was typically a third of that, so a ranking of metals is the calculation's, and may not hold in real contacts. The 25 electron barriers that were calculated at 0.6 eV or less, with 1.5 eV or more for holes, were 0.5 eV too low on average. About a fifth of the library was added after this comparison: most of its magnets, ordered alloys and semimetals, every crystal of over 24 atoms, and those with Pr, Nd or a noble gas. Eleven electron barriers with those metals, seven of them Cr's, were then 0.77 eV off, or 0.43 without Cr on BN, which was 2.2 eV too low. Three more were stopped unfinished.", "properties": {"electron barrier": {"bar": "missed, with an error in a change of substrate of 0.63 eV, against a bar of 0.40 and 1.31 for predicting no change", "least_change_taken_as_resolved": "0.65 eV"}, "hole barrier": {"bar": "missed, with an error in a change of substrate of 0.80 eV, against a bar of 0.40 and 1.71 for predicting no change", "least_change_taken_as_resolved": "0.8 eV"}}, "failed": {"a barrier's change between two metals on one substrate": "an error of 0.44 eV, against a bar of 0.40 and 0.38 for predicting no change", "work of separation": "an error in a change of 1.04 J/m², against a bar of 0.45 and 0.54 for predicting no change"}}, "known_limit": "Against measurements of liquid metals on crystals with a gap, this method's works of separation did worse than predicting no change. They are those of ideal, clean faces, and can be many times the measured ones, above all on diamond, SiC and nitrides. Our DFT code often warns that a k-mesh, which is shifted off Γ, lacks the crystal's symmetry. For 107 bulk crystals with that warning, the HSE06 gaps were within 0.1 eV of VASP's. Its effect on the slabs is untested.", "warnings": ["Nothing tests how far the two crystals would react in time, or whether this interface could be grown. Other faces, endings or oxygen contents can give very different values."], "caution": "Some of these results are doubtful; see the notes after them.", "substrate": {"formula": "CuAlS2", "space_group": "I-42d", "lattice_lengths_A": [5.277, 5.277, 10.446], "face": "(110)", "cells_in_the_ending": 1, "outer_planes_before_relaxing": "CuAlS₂, CuAlS₂ at 1.9 Å", "on_the_relaxed_bare_face": "each element's outermost atom lies at a depth of 0.0 Å for S, 0.9 Å for Cu and 0.9 Å for Al", "hse06_gap_eV": 3.14, "r2scan_rvv10_gap_without_spin_orbit_coupling_eV": 2.24, "spin_orbit_coupling_included": true, "bare_ionisation_energy_eV": 6.41, "bare_electron_affinity_eV": 3.28}, "film": {"formula": "Nb3Pt", "space_group": "Pm-3n", "lattice_lengths_A": [5.159, 5.159, 5.159], "face": "(110)", "cells_in_the_ending": 1, "outer_planes_before_relaxing": "Nb₂, Pt₂ at 0.9 Å, Nb₂ at 1.8 Å, Nb₂ at 2.7 Å", "on_the_relaxed_bare_face": "each element's outermost atom lies at a depth of 0.0 Å for Nb and 0.9 Å for Pt", "note": "The lattice lengths are the unstrained crystal's, and the bare levels the strained film's.", "bare_work_function_eV": 3.82}, "fit": "2 cells of Nb₃Pt(110) on 2 of CuAlS₂(110), with [1-10] along [1-10], in 78.0 Å² and 144 atoms; the film is strained by +2.3% and +1.2% in the plane and −2.1% along its normal", "values": {"electron_barrier_eV": 1.56, "hole_barrier_eV": 1.57, "work_of_separation_J_per_m2": 2.26, "shortest_distance_across_A": 2.44, "interface_dipole_eV": -1.02}, "standard_errors": {"work_of_separation_J_per_m2": 0.02, "interface_dipole_eV": 0.12, "shortest_distance_across_A": 0.04}, "definitions": {"electron_barrier_eV": "The substrate's conduction edge less the Fermi level.", "hole_barrier_eV": "The Fermi level less the substrate's valence edge.", "work_of_separation_J_per_m2": "The energy to part the interface into two relaxed slabs, with the film still strained.", "shortest_distance_across_A": "The shortest distance between an atom of the substrate and one of the film.", "interface_dipole_eV": "How far joining raises the film's levels against the substrate's, from where a common vacuum level puts them.", "standard_errors": "Rough allowances for tied endings, a field in a slab, charge in r²SCAN's bands or a semimetal's gap on the k-mesh. They aren't statistical, and leave out the method's own error."}, "search": ["the learned potential PET-MAD, with D3's dispersion, relaxed 30 placings of 3 pairs of endings, and has a work of separation of 2.33 J/m² for this one", "CuAlS₂ ends, before relaxing and in one cell of its face, in CuAlS₂, CuAlS₂ at 1.9 Å", "Nb₃Pt ends, before relaxing and in one cell of its face, in Nb₂, Pt₂ at 0.9 Å, Nb₂ at 1.8 Å, Nb₂ at 2.7 Å"], "other_endings": ["in the same DFT with Nb₃Pt ending in Nb₂, Nb₂ at 0.9 Å, Pt₂ at 1.8 Å, Nb₂ at 2.7 Å, which ranks 0.02 J/m² behind: electron barrier 1.57 eV, hole barrier 1.57 eV, dipole −0.77 eV and work of separation 2.30 J/m², with a bare work function of 4.07 eV for Nb₃Pt and Nb–S nearest across (its joined cell's furthest atom, of Cu, moved 1.01 Å; less sure, for the start of a reaction or of mixing)", "in the same DFT with Nb₃Pt ending in Pt₂, Nb₂ at 0.9 Å, Nb₂ at 1.8 Å, Nb₂ at 2.7 Å, which ranks 0.12 J/m² behind: electron barrier 1.70 eV, hole barrier 1.44 eV, dipole −0.17 eV and work of separation 2.24 J/m², with a bare work function of 4.80 eV for Nb₃Pt and Pt–S nearest across (its joined cell's furthest atom, of Al, moved 0.81 Å; less sure, for the start of a reaction or of mixing)", "another pair of endings ties with the first, in this ranking or in the potential's alone, so its values could have come first"], "bonding": "shortest distance across 2.44 Å (Nb–S, the film's atom first); contacts within 1.17 times their covalent radii and 0.7 Å of both atoms' shortest: Nb–S 9.0 per nm² at 2.44–2.67 Å, Pt–Al 2.6 per nm² at 2.44–2.64 Å, Pt–S 2.6 per nm² at 2.46–2.55 Å, Pt–Cu 3.8 per nm² at 2.57–2.78 Å, Nb–Cu 7.7 per nm² at 2.64–2.97 Å, Nb–Al 5.1 per nm² at 2.76–3.10 Å", "structure": {"cell_A": [[4.338, 6.073, 0.0], [-8.5, 6.073, 0.0], [0.0, 0.0, 44.8]], "symbols": "S Cu Al S S Cu Al S S Cu Al S S Cu Al S S Cu Al S S Cu Al S S Cu Al S S Cu Al S S Cu Al S S Cu Al S S Cu Al S S Cu Al S S Cu Al S S Cu Al S S Cu Al S S Cu Al S S Cu Al S S Cu Al S S Cu Al S S Cu Al S Nb Nb Nb Nb Pt Pt Nb Nb Nb Nb Nb Nb Pt Pt Nb Nb Nb Nb Nb Nb Pt Pt Nb Nb Nb Nb Nb Nb Pt Pt Nb Nb Nb Nb Nb Nb Pt Pt Nb Nb Nb Nb Nb Nb Pt Pt Nb Nb Nb Nb Nb Nb Pt Pt Nb Nb Nb Nb Nb Nb Pt Pt Nb Nb", "substrate_atoms": 80, "positions_from_the_learned_potential_A": [[-1.0, 5.33, 6.61], [-5.64, 6.25, 7.52], [-3.41, 9.49, 7.53], [-5.28, 8.42, 6.98], [0.04, 2.18, 8.79], [-1.89, 5.83, 8.63], [2.13, 3.02, 8.81], [2.25, 5.28, 8.88], [-5.29, 8.34, 10.68], [-3.12, 9.09, 10.64], [-5.27, 6.08, 10.68], [-0.98, 5.32, 10.7], [2.21, 5.33, 12.52], [2.17, 3.04, 12.55], [-2.08, 6.07, 12.55], [0.01, 2.26, 12.57], [-1.03, 5.29, 14.39], [-5.29, 6.07, 14.41], [-3.12, 9.11, 14.41], [-5.25, 8.37, 14.44], [0.04, 2.3, 16.26], [-2.08, 6.07, 16.28], [2.17, 3.04, 16.28], [2.18, 5.29, 16.3], [-5.28, 8.33, 18.12], [-3.12, 9.11, 18.15], [-5.29, 6.07, 18.15], [-1.0, 5.33, 18.17], [2.19, 5.33, 20.04], [-6.16, 9.06, 20.18], [-2.09, 6.05, 20.01], [0.16, 2.26, 19.95], [-1.13, 5.28, 21.89], [-5.31, 6.37, 21.92], [-3.03, 9.02, 21.88], [-5.21, 8.63, 22.29], [-0.03, 2.23, 23.58], [-7.88, 5.98, 23.62], [-6.32, 7.84, 24.4], [1.56, 5.3, 23.94], [-7.42, 5.33, 6.61], [0.78, 6.25, 7.52], [-1.33, 3.42, 7.53], [-3.2, 2.35, 6.98], [-2.04, 8.26, 8.79], [-3.97, 11.91, 8.63], [0.05, 9.09, 8.81], [-4.16, 5.28, 8.88], [1.13, 8.34, 10.68], [-1.04, 3.02, 10.64], [1.15, 6.08, 10.68], [-7.4, 5.32, 10.7], [-4.21, 5.33, 12.52], [0.09, 9.11, 12.55], [4.34, 6.07, 12.55], [-2.07, 8.33, 12.57], [-3.11, 11.37, 14.39], [1.13, 6.07, 14.41], [-1.04, 3.04, 14.41], [-3.17, 2.3, 14.44], [-2.04, 8.37, 16.26], [4.34, 6.07, 16.28], [0.09, 9.11, 16.28], [-4.24, 5.29, 16.3], [1.14, 8.33, 18.12], [-1.04, 3.04, 18.15], [1.13, 6.07, 18.15], [-7.42, 5.33, 18.17], [-4.26, 5.41, 20.04], [-4.32, 3.13, 19.92], [4.31, 6.09, 19.96], [-2.08, 8.31, 19.98], [-2.98, 11.3, 21.65], [0.99, 6.16, 21.85], [-0.98, 3.05, 21.71], [-3.1, 2.34, 21.68], [-1.64, 8.24, 23.48], [-2.47, 5.38, 24.63], [-3.67, 3.16, 23.71], [-4.53, 5.3, 23.77], [1.22, 2.45, 38.19], [-0.9, 3.97, 38.19], [1.81, 5.52, 37.48], [-3.52, 11.53, 37.47], [-5.07, 9.36, 36.77], [-0.97, 1.61, 36.76], [0.72, 3.99, 35.79], [-6.76, 6.99, 35.78], [3.41, 5.48, 34.87], [1.28, 7.0, 34.88], [-0.39, 2.44, 34.05], [-5.65, 8.55, 34.04], [-7.29, 6.25, 33.13], [1.25, 4.73, 33.12], [2.88, 7.0, 32.24], [-4.58, 10.05, 32.23], [1.23, 2.45, 31.34], [-0.9, 3.97, 31.34], [1.8, 5.49, 30.45], [-3.49, 11.56, 30.44], [-5.13, 9.29, 29.58], [-0.91, 1.69, 29.56], [0.68, 3.9, 28.73], [-6.7, 7.0, 28.65], [3.4, 5.5, 27.76], [1.28, 7.02, 27.8], [-0.38, 2.53, 26.89], [-5.59, 8.53, 26.9], [-7.3, 6.27, 26.1], [1.21, 4.69, 26.25], [2.89, 6.93, 25.16], [-4.85, 10.19, 25.03], [-3.03, 5.48, 38.19], [-5.15, 7.01, 38.19], [-2.44, 8.56, 37.48], [0.73, 8.49, 37.47], [-0.82, 6.33, 36.77], [-5.22, 4.65, 36.76], [-3.53, 7.02, 35.79], [-2.51, 3.95, 35.78], [-0.84, 8.52, 34.87], [-2.97, 10.03, 34.88], [-4.64, 5.47, 34.05], [-1.4, 5.51, 34.04], [-3.04, 3.21, 33.13], [-3.0, 7.76, 33.12], [-1.37, 10.04, 32.24], [-0.33, 7.01, 32.23], [-3.02, 5.49, 31.34], [-5.15, 7.0, 31.34], [-2.45, 8.53, 30.45], [0.76, 8.53, 30.44], [-0.86, 6.27, 29.59], [-5.15, 4.73, 29.53], [-3.58, 6.94, 28.65], [-2.5, 4.02, 28.67], [-0.83, 8.57, 27.72], [-2.97, 10.05, 27.82], [-4.55, 5.47, 26.67], [-1.38, 5.59, 26.93], [-2.98, 3.16, 26.08], [-3.01, 7.77, 26.17], [-1.88, 10.06, 25.18], [-0.14, 6.91, 25.1]], "relaxed_positions_A": [[-1.0, 5.33, 6.61], [-5.64, 6.25, 7.52], [-3.41, 9.49, 7.53], [-5.28, 8.42, 6.98], [0.04, 2.18, 8.79], [-1.89, 5.83, 8.63], [2.13, 3.02, 8.81], [2.25, 5.28, 8.88], [-5.29, 8.34, 10.68], [-3.12, 9.09, 10.64], [-5.27, 6.08, 10.68], [-0.98, 5.32, 10.7], [2.21, 5.33, 12.52], [2.17, 3.04, 12.55], [-2.08, 6.07, 12.55], [0.01, 2.26, 12.57], [-1.03, 5.29, 14.39], [-5.29, 6.07, 14.41], [-3.12, 9.11, 14.41], [-5.25, 8.37, 14.44], [0.04, 2.3, 16.26], [-2.08, 6.07, 16.28], [2.17, 3.04, 16.28], [2.18, 5.29, 16.3], [-5.28, 8.33, 18.12], [-3.12, 9.11, 18.15], [-5.29, 6.07, 18.15], [-1.0, 5.33, 18.17], [2.18, 5.33, 20.03], [-6.23, 9.07, 20.13], [-2.07, 6.09, 20.02], [0.11, 2.23, 19.94], [-1.07, 5.34, 21.86], [-5.37, 6.22, 21.68], [-3.15, 9.0, 21.99], [-5.31, 8.44, 22.15], [0.06, 2.42, 23.55], [-7.7, 6.24, 23.77], [-6.26, 8.41, 24.44], [1.66, 5.71, 24.08], [-7.42, 5.33, 6.61], [0.78, 6.25, 7.52], [-1.33, 3.42, 7.53], [-3.2, 2.35, 6.98], [-2.04, 8.26, 8.79], [-3.97, 11.91, 8.63], [0.05, 9.09, 8.81], [-4.16, 5.28, 8.88], [1.13, 8.34, 10.68], [-1.04, 3.02, 10.64], [1.15, 6.08, 10.68], [-7.4, 5.32, 10.7], [-4.21, 5.33, 12.52], [0.09, 9.11, 12.55], [4.34, 6.07, 12.55], [-2.07, 8.33, 12.57], [-3.11, 11.37, 14.39], [1.13, 6.07, 14.41], [-1.04, 3.04, 14.41], [-3.17, 2.3, 14.44], [-2.04, 8.37, 16.26], [4.34, 6.07, 16.28], [0.09, 9.11, 16.28], [-4.24, 5.29, 16.3], [1.14, 8.33, 18.12], [-1.04, 3.04, 18.15], [1.13, 6.07, 18.15], [-7.42, 5.33, 18.17], [-4.2, 5.34, 19.95], [-4.27, 3.06, 20.0], [4.31, 6.05, 20.0], [-2.1, 8.35, 20.09], [-3.11, 11.29, 21.81], [1.06, 6.18, 21.88], [-0.98, 3.11, 21.66], [-3.1, 2.39, 21.84], [-1.99, 8.29, 23.87], [-2.64, 5.96, 24.81], [-3.3, 3.43, 23.9], [-4.39, 5.37, 23.54], [1.34, 2.88, 38.39], [-0.78, 4.4, 38.39], [1.93, 5.95, 37.68], [-3.41, 11.96, 37.67], [-4.96, 9.79, 36.96], [-0.86, 2.04, 36.96], [0.84, 4.42, 35.98], [-6.65, 7.42, 35.98], [3.52, 5.92, 35.07], [1.39, 7.43, 35.07], [-0.28, 2.87, 34.24], [-5.54, 8.98, 34.24], [-7.18, 6.68, 33.32], [1.37, 5.16, 33.32], [3.0, 7.43, 32.43], [-4.47, 10.48, 32.43], [1.34, 2.88, 31.54], [-0.79, 4.4, 31.54], [1.91, 5.92, 30.64], [-3.38, 11.99, 30.64], [-5.03, 9.73, 29.74], [-0.82, 2.1, 29.74], [0.78, 4.31, 28.9], [-6.59, 7.46, 28.85], [3.56, 5.93, 27.91], [1.37, 7.45, 27.97], [-0.3, 2.88, 27.06], [-5.53, 8.96, 27.04], [-7.1, 6.68, 26.24], [1.25, 5.11, 26.44], [2.97, 7.39, 25.28], [-4.75, 10.66, 25.33], [-2.91, 5.92, 38.39], [-5.03, 7.44, 38.39], [-2.32, 8.99, 37.68], [0.84, 8.93, 37.67], [-0.71, 6.76, 36.96], [-5.11, 5.08, 36.96], [-3.41, 7.45, 35.98], [-2.4, 4.38, 35.98], [-0.73, 8.95, 35.07], [-2.86, 10.46, 35.07], [-4.53, 5.9, 34.24], [-1.29, 5.94, 34.24], [-2.93, 3.64, 33.32], [-2.88, 8.19, 33.32], [-1.25, 10.47, 32.43], [-0.22, 7.44, 32.43], [-2.91, 5.92, 31.54], [-5.04, 7.43, 31.54], [-2.34, 8.96, 30.64], [0.87, 8.96, 30.64], [-0.74, 6.69, 29.76], [-5.05, 5.16, 29.69], [-3.45, 7.39, 28.78], [-2.37, 4.46, 28.9], [-0.76, 8.97, 27.9], [-2.86, 10.47, 28.0], [-4.52, 5.86, 26.94], [-1.3, 5.98, 27.09], [-2.88, 3.62, 26.3], [-2.96, 8.3, 26.23], [-1.57, 10.48, 25.25], [-0.08, 7.32, 25.24]], "largest_force_eV_per_A": 0.057}, "notes_on_the_results": {"warnings": ["The joined cell has rearranged, moving an atom of Cu in CuAlS₂ by 1.2 Å, and another search could end elsewhere.", "The crystals have begun to react or mix, and the values include that. These atoms have lost at least half of their shortest bonds to their own crystal, and are bonded to the other: 1 S of CuAlS₂ (from Cu to Nb)."]}, "run_times": ["structure search with the learned potential PET-MAD and D3 (144 atoms): 241 s on 16 vCPUs (Intel Xeon).", "r²SCAN+rVV10 potentials and edges of a bulk crystal in our DFT code (8 atoms): 6 s on 16 vCPUs (AMD EPYC).", "HSE06 band edges of a bulk crystal in our DFT code (8 atoms): 15 s on 16 vCPUs (AMD EPYC).", "r²SCAN+rVV10 relaxation of a slab in our DFT code, 7 runs (64 to 144 atoms): 61 to 902 s each on 16 vCPUs (AMD EPYC, Intel Xeon).", "r²SCAN+rVV10 single point of a slab in our DFT code, 7 runs (64 to 144 atoms): 50 to 716 s each on 16 vCPUs (AMD EPYC, Intel Xeon)."]}